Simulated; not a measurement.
{"formula": "GdY15O24", "space_group": "C2", "property": "phonon spectrum", "method": {"name": "harmonic phonons by finite displacements in r²SCAN", "program": "The DFT code for the forces and phonopy 4.13 for the interpolation, with our own scripts for the force constants and sums", "known_error": "In our tests of r²SCAN on magnetic insulators, mostly with a U, the highest optical frequency at Γ, without any longitudinal shift, was typically 1% from the measured one and at worst 35% (17 crystals), and the entropy, which lacks the spins' part, up to 22% too low (4)."}, "notes": ["The force constants are from frozen waves at 6 distinct wavevectors, on a superlattice that is at least 18 Å across.", "The LO–TO splitting is from Born charges and ε∞ found by perturbation theory with PBEsol, on the crystal as relaxed in PBEsol, so the longitudinal modes and the highest frequency are less sure than the rest.", "The optical frequencies at Γ are without the shift of the longitudinal modes.", "The sums over the modes are given whether or not the crystal survives to each temperature, and leave out anharmonicity, thermal expansion and the spins' part.", "An instability between the calculated wavevectors could be missed, as could a weak one to a uniform strain.", "The Debye temperature is that of a Debye spectrum with the same mean frequency, and can lie far from the usual one, which rests on the sound waves.", "The dispersion's lines are in the reciprocal axes of the conventional cell, and run from Γ up to the wave that doubles the primitive cell. A point with * is interpolated, which is least sure for the lowest branches, and can make a real mode imaginary. At ζ = 0 the longitudinal modes have their shift for that direction. Only the lowest and the highest modes are listed, and … stands for the rest.", "Wavevectors q are in the reciprocal axes of the conventional cell.", "The remaining notes are on the crystal's structure and ground state.", "The gap in r²SCAN is typically 20 to 30% too narrow, by our tests.", "r²SCAN can choose the wrong magnetic order, or give one to a crystal that really has none."], "caution": "The crystal's structure or ground state is in some doubt; see the notes after the results.", "structure": {"cell": {"a": 15.011, "b": 10.625, "c": 10.62, "beta": 134.96}, "sites": [["Gd", "2a", 0, -0.0004, 0], ["Y", "2a", 0, 0.5005, 0], ["Y", "2b", 0, 0.4352, 0.5], ["Y", "2b", 0, 0.9353, 0.5], ["Y", "4c", 0.0329, 0.2183, 0.7827], ["Y", "4c", 0.0325, 0.7172, 0.283], ["Y", "4c", 0.2494, 0.2171, 0.7489], ["Y", "4c", 0.2494, 0.4675, 0.5315], ["Y", "4c", 0.2498, 0.4679, 0.0327], ["Y", "4c", 0.2496, 0.7183, 0.7494], ["O", "4c", 0.1091, 0.0878, 0.7074], ["O", "4c", 0.1093, 0.3479, 0.0111], ["O", "4c", 0.1092, 0.5879, 0.5111], ["O", "4c", 0.1108, 0.8459, 0.2106], ["O", "4c", 0.1194, 0.3164, 0.4789], ["O", "4c", 0.1202, 0.6197, 0.9797], ["O", "4c", 0.12, 0.8165, 0.7607], ["O", "4c", 0.1213, 0.1201, 0.264], ["O", "4c", 0.1521, 0.3586, 0.7819], ["O", "4c", 0.1514, 0.5764, 0.2813], ["O", "4c", 0.1515, 0.8585, 0.5218], ["O", "4c", 0.1532, 0.0789, 0.0223]], "relaxed_in": "r²SCAN", "starting_structure": "a guess, made by putting other elements into another crystal's structure, and relaxing or resizing it with learned potentials"}, "values": {"has_imaginary_modes": false, "highest_frequency_cm-1": 609, "optical_frequencies_at_gamma_cm-1": [108, 108, 117, 118, 119, 119, 126, 129, 129, 132, 133, 135, 152, 153, 154, 154, 161, 166, 167, 169, 172, 177, 178, 180, 180, 188, 189, 192, 193, 193, 222, 223, 230, 231, 232, 236, 236, 236, 236, 238, 240, 240, 288, 289, 290, 293, 294, 294, 306, 310, 311, 314, 314, 315, 317, 318, 318, 320, 324, 324, 325, 325, 326, 343, 344, 345, 345, 346, 346, 351, 352, 355, 357, 359, 359, 373, 373, 375, 376, 377, 387, 391, 391, 392, 393, 405, 406, 407, 419, 430, 431, 431, 434, 448, 449, 450, 459, 459, 461, 475, 477, 477, 510, 527, 527, 528, 554, 554, 555, 561, 567, 568, 582, 583, 589, 590, 591], "highest_longitudinal_frequency_at_gamma_cm-1": 607, "frequencies_at_zone_boundary_cm-1": {"q = (1/2, 1/2, 0)": [67, 70, 82, 85, 98, 104, 117, 118, 122, 123, 126, 129, 131, 134, 137, 141, 145, 152, 154, 155, 158, 161, 162, 165, 166, 172, 173, 176, 187, 188, 194, 194, 206, 212, 219, 220, 225, 228, 245, 248, 250, 255, 264, 264, 266, 267, 271, 274, 287, 288, 295, 296, 301, 301, 304, 305, 306, 309, 317, 318, 321, 323, 325, 327, 333, 335, 342, 343, 348, 348, 352, 352, 355, 355, 366, 367, 368, 371, 373, 375, 381, 381, 386, 387, 391, 393, 398, 400, 402, 402, 410, 411, 433, 435, 446, 447, 454, 454, 458, 458, 469, 471, 472, 473, 519, 520, 531, 532, 546, 546, 559, 559, 569, 569, 574, 574, 594, 594, 605, 607], "q = (1/2, 1/2, 1/2)": [68, 70, 81, 85, 98, 104, 115, 119, 121, 123, 124, 130, 133, 136, 137, 139, 148, 153, 154, 155, 159, 161, 162, 164, 167, 170, 174, 176, 185, 187, 190, 195, 210, 212, 219, 223, 224, 228, 244, 248, 251, 254, 263, 263, 266, 268, 271, 274, 288, 288, 295, 296, 300, 301, 305, 305, 308, 308, 318, 319, 322, 323, 325, 326, 332, 334, 341, 342, 348, 349, 352, 353, 355, 356, 367, 368, 369, 370, 373, 374, 380, 382, 386, 388, 391, 392, 398, 400, 400, 402, 409, 411, 434, 435, 446, 446, 454, 455, 458, 459, 469, 470, 472, 473, 519, 520, 531, 532, 546, 547, 558, 559, 568, 568, 575, 576, 592, 594, 606, 607], "q = (1, 0, 1/2)": [68, 70, 82, 84, 98, 104, 114, 119, 121, 124, 124, 129, 131, 137, 139, 140, 146, 153, 155, 157, 157, 160, 162, 162, 171, 171, 175, 176, 180, 183, 192, 193, 210, 212, 220, 222, 227, 229, 244, 246, 249, 255, 263, 267, 268, 268, 271, 274, 286, 288, 296, 297, 300, 301, 304, 304, 307, 308, 317, 318, 322, 323, 326, 326, 333, 334, 342, 342, 347, 349, 352, 353, 354, 356, 367, 367, 370, 370, 373, 373, 382, 382, 388, 388, 391, 392, 398, 398, 401, 402, 410, 410, 433, 435, 446, 447, 454, 454, 457, 459, 469, 470, 473, 473, 520, 520, 531, 532, 545, 546, 560, 560, 568, 568, 574, 575, 594, 594, 604, 607], "q = (0, 0, 1/2)": [68, 70, 82, 86, 101, 104, 112, 116, 119, 123, 124, 130, 134, 136, 140, 140, 148, 148, 152, 158, 160, 160, 162, 165, 170, 172, 175, 176, 183, 186, 192, 193, 208, 210, 219, 222, 226, 228, 244, 248, 253, 255, 259, 264, 265, 268, 272, 273, 287, 288, 296, 297, 300, 300, 304, 304, 307, 308, 318, 319, 321, 322, 328, 328, 334, 334, 342, 343, 349, 349, 352, 353, 354, 355, 365, 368, 368, 370, 374, 374, 380, 382, 386, 387, 393, 393, 397, 399, 401, 401, 410, 411, 434, 435, 446, 447, 453, 453, 459, 460, 469, 471, 472, 472, 519, 519, 532, 532, 546, 546, 560, 561, 567, 568, 574, 575, 594, 594, 605, 607], "q = (1, 0, 0)": [92, 94, 95, 100, 101, 108, 111, 111, 112, 113, 118, 118, 120, 122, 123, 135, 137, 138, 140, 141, 169, 173, 173, 174, 178, 182, 186, 186, 192, 193, 193, 194, 197, 208, 224, 227, 229, 231, 234, 236, 249, 253, 259, 260, 267, 271, 272, 272, 280, 284, 286, 288, 289, 290, 303, 303, 305, 311, 311, 313, 322, 323, 324, 324, 326, 334, 334, 342, 343, 343, 354, 355, 356, 366, 366, 368, 369, 370, 370, 377, 384, 384, 386, 388, 390, 390, 403, 403, 405, 419, 419, 421, 421, 431, 441, 442, 460, 461, 461, 466, 466, 468, 471, 473, 513, 514, 514, 551, 552, 553, 554, 560, 561, 561, 584, 585, 586, 607, 608, 609]}, "dispersion_cm-1": {"(ζ, 0, 0)": {"ζ = 0": [0, 0, 0, 108, 108, 117, 119, 119, 119, 126, 129, 129, 132, 133, 135, 152, 153, "…", 583, 589, 590, 591, 605], "ζ = 1/2*": [57, 58, 97, 104, 105, 110, 111, 114, 115, 118, 124, 126, 130, 130, 136, "…", 585, 587, 599, 603, 608], "ζ = 1": [92, 94, 95, 100, 101, 108, 111, 111, 112, 113, 118, 118, 120, 122, 123, "…", 585, 586, 607, 608, 609]}, "(0, ζ, 0)": {"ζ = 0": [0, 0, 0, 108, 108, 117, 119, 119, 119, 126, 129, 129, 132, 133, 135, 152, 153, 154, "…", 583, 589, 590, 591, 607], "ζ = 1/2*": [57, 58, 97, 104, 104, 110, 111, 115, 116, 120, 121, 125, 127, 131, 134, "…", 585, 586, 597, 604, 609], "ζ = 1": [92, 94, 95, 100, 101, 108, 111, 111, 112, 113, 118, 118, 120, 122, 123, "…", 585, 586, 607, 608, 609]}, "(0, 0, ζ)": {"ζ = 0": [0, 0, 0, 108, 108, 117, 119, 119, 119, 126, 129, 129, 132, 133, 135, 152, 153, "…", 583, 589, 590, 591, 607], "ζ = 1/4*": [37, 42, 72, 96, 106, 109, 112, 116, 123, 126, 128, 131, 134, 137, 140, "…", 580, 591, 594, 597, 608], "ζ = 1/2": [68, 70, 82, 86, 101, 104, 112, 116, 119, 123, 124, 130, 134, 136, 140, "…", 574, 575, 594, 594, 605, 607]}}, "density_of_states": {"bin_width_cm-1": 40, "percent_of_modes": [0, 1, 6, 10, 9, 6, 7, 11, 11, 11, 5, 8, 1, 5, 6, 2]}, "mean_frequency_cm-1": 318, "mean_frequency_by_element_cm-1": {"Gd": 147, "Y": 199, "O": 400}, "debye_temperature_of_the_mean_frequency_K": 611, "widest_gap_cm-1": 33, "branch_groups": [{"branches": 104, "range_cm-1": [0, 477], "kinetic_energy_percent": {"O": 55, "Y": 42}}, {"branches": 16, "range_cm-1": [510, 609], "kinetic_energy_percent": {"O": 95}}], "zero_point_energy_meV_per_atom": 59.2, "vibrational_free_energy_meV_per_atom": {"50 K": 59, "100 K": 58, "200 K": 49, "298 K": 32, "600 K": -56, "1000 K": -231}, "vibrational_entropy_J_per_K_mol_atoms": {"50 K": 0.9, "100 K": 4.2, "200 K": 12.6, "298 K": 19.9, "600 K": 35.4, "1000 K": 47.7}, "isochoric_heat_capacity_J_per_K_mol_atoms": {"50 K": 2.4, "100 K": 7.9, "200 K": 16.3, "298 K": 20.2, "600 K": 23.6, "1000 K": 24.4}, "isochoric_specific_heat_at_298_K_J_per_g_K": 0.43, "mean_on_site_force_constant_N_per_m": {"Gd": 253, "Y": 247, "O": 163}, "rms_displacement_along_one_axis_at_298_K_Å": {"Gd": 0.062, "Y": 0.063, "O": 0.075}, "rms_displacement_along_one_axis_at_0_K_Å": {"Gd": 0.03, "Y": 0.034, "O": 0.055}, "rms_displacement_by_axis_at_298_K_Å": {"Gd": {"a": 0.064, "b": 0.062, "c": 0.062}, "Y": {"a": 0.063, "b": 0.063, "c": 0.063}, "O": {"a": 0.075, "b": 0.075, "c": 0.075}}}, "ground_state": {"method": "r²SCAN", "program": "dft", "energy_above_hull_meV_per_atom": 0, "magnetic_order": "ferromagnetic", "kind_of_order_is_decided_in_this_method": false}, "notes_on_the_results": {"notes": ["The zone's boundary is listed only where a wave doubles the cell. The softest mode there has 62% of its kinetic energy on Y, 22% on Gd and 15% on O. Gd moves furthest.", "The forces are those of its calculated ferromagnetic order at 0 K.", "The remaining notes are on the crystal's structure and ground state.", "The magnetic order is undecided, since the lowest states are too close to rank with confidence. The spins lie 9.2 Å or more apart and hardly couple, so they would be paramagnetic at all but the lowest temperatures."]}, "run_times": {"this_property": ["r²SCAN single point, 547 runs (spin-polarised): from 37 s (40 atoms, 32 k-points) to 4.2 min (80 atoms, 16 k-points) on 16 vCPUs, summing to 15 h.", "PBEsol single point, 2 runs (40 atoms, spin-polarised): 35 s (24 k-points) and 59 s (4×4×4 k-mesh) on 16 vCPUs (AMD EPYC).", "PBEsol relaxation (40 atoms, 24 k-points, spin-polarised, 6 steps): 45 s on 16 vCPUs (AMD EPYC).", "PBEsol single point with band energies, 2 runs (40 atoms, 4×4×4 k-mesh, spin-polarised): 73 s (bands at 15 k-points) and 2.4 min (bands at 70 k-points) on 16 vCPUs (AMD EPYC).", "PBEsol DFPT permittivity and Born charges with their ground state (40 atoms, 24 k-points, further k-points of its own for the field's response, spin-polarised): 2.9 min on 16 vCPUs (AMD EPYC).", "phonopy, phonon spectrum and thermal properties from given force constants (40 atoms): 17 s on 4 vCPUs (AMD EPYC).", "phonopy, phonon density of states from given force constants (40 atoms): 7 s on 4 vCPUs (AMD EPYC).", "phonopy, phonon dispersion from given force constants (40 atoms): 3 s on 4 vCPUs (AMD EPYC).", "Together these used 244 vCPU-hours."]}}